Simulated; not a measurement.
{"film": "amorphous Ga–Zn oxide (Ga:Zn = 2:1)", "defect": "one F in place of an O", "series": "F atoms in place of O in amorphous Ga–Zn oxide (Ga:Zn = 2:1), from site to site", "method": "Plane-wave PAW DFT in our DFT code, at the one k-point (¼, ¼, ¼) and at the film's own fixed lattice. r²SCAN found the structures, with the middle of a smooth cutoff at 330 eV in the searches and then at 540 eV. HSE06, DD-PBE0 and HISS are single points at those structures, at 510 eV. DD-PBE0 has 1/ε∞ = 0.313 of exact exchange, by the film's calculated ε∞, and HISS is a double range-separated hybrid. An even number of electrons was relaxed without spin, and then tested for a lower magnetic state in r²SCAN, but not in the hybrids. \"HSE06, relaxed\" is no single point, but has each structure converged again in HSE06. At each charge DFT relaxed starting structures about the site. Where a first round of those gave a form of the wanted sort, with an even number of electrons, a learned potential proposed more. The lowest form of that sort was taken, which needn't be the lowest in the cell. Where hops were searched, it then settled, step by step, into any lower minimum that it reaches with its charge kept, either over less than 0.2 eV or, if that minimum is no hop away, by a way no higher than its lowest hop. The film wasn't annealed about it. At +1 it's the ion F⁻ at the chosen O's site, or within 2.5 Å of it. At −1, r²SCAN searched for a form that traps two further electrons on metals, of which one lies within 4.2 Å of that site or of the ion. Where there is none, or the level (+1/−1) lies over the conduction edge, it's a shallow donor as far as this search shows, and any such trap is at most metastable. Its starts had the ion at or beside its site, so that form and level are for an ion that has had no time to diffuse away. Parting into a neutral vacancy and a distant ion is often lower, and is estimated apart, where both were calculated. That adds the vacancy's formation energy to that of the added ion that is its cell's lowest in r²SCAN, with no interaction or barrier. Charge 0 wasn't searched, since all three traps of one electron that we tested gave it to the band in a larger cell. A hop moves the defect by over 1.5 Å, or changes which anions are bonded to each other. It keeps its charge all the way, and in r²SCAN has a barrier back of at least 0.15 eV. Ways on which the charge leaves for a band weren't aimed at, and don't count. A move of under 2.5 Å counts only if the ion both loses a metal and gains one. Changing places with an O was hardly searched. A hop may only cross the void that it's in, and leaving that can take several times as much, so the lowest doesn't show how mobile it is. Its hops were aimed at places between the film's atoms. Most leave its own site vacant, though an O may move in. Those by way of a second vacancy, which may be far lower, weren't searched. A hop's barrier is r²SCAN's highest saddle over the start, with no zero-point energy or correction for images. Where it has several, those within 0.1 eV of that one were tested too, and some lower ones, as where its prefactor is large. Its rate adds the waiting time over any of them that lengthens the wait by a quarter or more in some method. An untested one may still be the slowest. A rate is along that one way, and counts no time in any minimum but the start. A hop's end may fall further. A single hop may be undone, so these aren't the activation energies of diffusion. Climbing-image nudged elastic bands (NEBs) ran towards the likeliest neighbouring minima. A saddle was sought at each hump, and any that converged was relaxed down both sides, until saddles, or NEBs with no hump, joined the two ends, or a few rounds had run. The lowest hops found are given, with each sort of end in turn. Rates are from harmonic transition-state theory with quantum modes and no thermal expansion, times Skodje and Truhlar's tunnelling factor for a parabolic barrier. A prefactor is one saddle's rate divided by exp(−barrier/kT), so it includes the zero-point energy, which the barrier leaves out. Every method's rate has r²SCAN's prefactor, in which any other mode within 15 cm⁻¹ of zero counts as 15. The modes are the whole cell's, at the lower cutoff. Structures and charges are r²SCAN's. A way that was still unjoined after a few rounds of NEBs was dropped, unless those put it under every joined hop, in which case more were run. In, Ga and Zn count as bonded to O, F or N within 2.65, 2.35 and 2.5 Å, and to Cl within 0.35 more. Two anions are bonded within 2.1 Å, or 2.3 with Cl. A metal's count of O leaves out an added O₂. Its bond to O is broken or made if it passes that length by 0.15 Å on both sides.", "film's_making": "The film is modelled by 8 cubic, periodic and stoichiometric cells of 168 atoms, with no surface and no hydrogen of their own. A learned potential cooled each from a melt, at 10 K/ps from 1,900 to 700 K, at no pressure. r²SCAN relaxed the cells to zero pressure, though a cube keeps a shear stress of about 1 GPa, and aged them: it put a vacancy (neutral, and +2) or a proton at each O, or a hydride beside each metal atom, relaxed, undid that and relaxed again, and kept any form that was over 0.04 eV lower with no O–O or metal–metal bond. A wider search can still find lower ones. A sputtered or ALD film isn't made so, and its structure may differ.", "known_errors": "At 14 sites of seven such defects in two compositions, r²SCAN's search was repeated with about twice the starts and paths. Two, of F and Cl in an O's place, found lower starts and hadn't ended. Of the others' 14 lowest barriers, eight stayed within 0.05 eV, and six fell, by 3 to 23%, so a lower hop is often missed. Converged again in cells four times as large, in r²SCAN at the lower cutoff, 13 barriers moved by 0.06 eV (root mean square; 4% of their mean), and one of them by about 20%. Another, which moves 26 atoms, didn't converge there. At the same structures, 94 r²SCAN barriers, none of them O₂'s, differed in VASP by 0.05 eV (root mean square; 4% of their mean), and the oxide ion's by 9%. Against the RPA at the same structures, 131 barriers of F, Cl, N₂ and the oxide ion differed by 8% in r²SCAN, 4% in HSE06, 5% in DD-PBE0 and 14% in HISS (root mean squares, over their mean of 1.3 eV). These defects' prefactors weren't tested, and nor was the harmonic approximation.", "lab_check": "We know of no measured barrier or rate that is surely this defect's, so these values are unchecked.", "cell": {"atoms": "Ga48 Zn24 O96", "side_Å": 12.77, "film's_density_g/cm³": 5.08}, "site": "cell 2, site 149 (Ga3), an O that was chosen at random, apart from its cell's others", "charges": [{"charge": "+1", "start": {"it_is": "a fluoride ion", "its_anions": [{"atom": "F", "its_metals_(and_how_many_O_each_has)": "Ga at 1.95 Å (4 O), Ga at 2.18 Å (4 O)", "Bader_charge_e": -0.81}]}, "search": "36 relaxations at neighbouring places, 24 NEBs and 31 saddles, some of which may be the same", "hops": [{"hop": "F moves to another place", "its_move_Å": 3.53, "its_metals": {"kept": "none", "lost": "Ga2", "gained": "GaZn"}, "from_its_site_at_the_start_and_the_end_Å": [0.4, 3.4], "an_O_ends_within_1_Å_of_where_it_was": false, "saddles_on_the_way": 2, "film's_change": {"furthest_move": "F by 3.53 Å", "move_over_0.5_Å": "1 F, 3 O and 1 Zn", "bonds_broken": "2 Zn–O", "bonds_made": "1 Zn–O"}, "saddle": {"its_unstable_mode_moves_most": "F", "its_anions": [{"atom": "F", "its_metals_(and_how_many_O_each_has)": "Ga at 1.93 Å (4 O)", "Bader_charge_e": -0.81}], "atoms_within_3.5_Å_of_the_moving_F_xyz": "F 0.00 0.00 0.00; Ga 1.51 1.15 0.37; O 0.16 2.00 1.53; Zn -1.70 -1.86 -0.12; O 0.18 -2.52 -0.70; O 2.59 -0.41 -0.17; Zn -0.81 2.58 -0.02; Ga 1.79 -2.03 -0.01; O 1.60 1.88 -1.37; Ga -0.98 1.31 2.79; O -2.09 -1.84 1.77; O -3.05 -0.71 -1.12", "imaginary_wavenumber_cm⁻¹": 82}, "end": {"it_is": "a fluoride ion", "its_anions": [{"atom": "F", "its_metals_(and_how_many_O_each_has)": "Ga at 2.05 Å (4 O), Zn at 2.05 Å (3 O)", "Bader_charge_e": -0.8}]}, "end_over_the_start_eV": {"r²SCAN": 0.81, "HSE06": 0.79, "DD-PBE0": 0.79, "HISS": 0.83, "HSE06, relaxed": 0.79}, "barrier_eV": {"r²SCAN": 0.98, "HSE06": 0.99, "DD-PBE0": 1.02, "HISS": 1.08, "HSE06, relaxed": 0.99}, "barrier's_range_across_methods": {"eV": 0.1, "percent_of_their_mean": 10}, "repeats": [{"method": "Exact exchange with RPA correlation in our DFT code, on r²SCAN's orbitals, with a screening cutoff of 200 eV and at the same k-point and structures. The program warns of so coarse a mesh, but in one InGaZnO₄ cell a 2×2×2 one moved a level and two barriers of vacancies or H by under 0.01 eV (about 1% of a barrier).", "barrier_eV": 1.01}], "zero-point_change_eV": -0.01, "rates": {"100 °C": {"prefactor_THz": 5.1, "log10_of_the_rate_per_second": {"r²SCAN": -0.5, "HSE06": -0.7, "DD-PBE0": -1.0, "HISS": -1.9, "HSE06, relaxed": -0.6}, "range_in_decades": 1.4}, "250 °C": {"prefactor_THz": 5.0, "log10_of_the_rate_per_second": {"r²SCAN": 3.3, "HSE06": 3.2, "DD-PBE0": 2.9, "HISS": 2.3, "HSE06, relaxed": 3.2}, "range_in_decades": 1.0}, "400 °C": {"prefactor_THz": 5.0, "log10_of_the_rate_per_second": {"r²SCAN": 5.4, "HSE06": 5.3, "DD-PBE0": 5.1, "HISS": 4.6, "HSE06, relaxed": 5.3}, "range_in_decades": 0.8}}}], "barriers_of_the_other_hops_that_were_found,_in_r²SCAN_at_the_lower_cutoff_eV": [1.24, 1.47, 1.66, 1.71, 2.72, 2.8], "notes": ["While its hops were searched, it settled 0.08 eV under the first search's lowest form, in r²SCAN, and they start from there.", "r²SCAN's search also met a minimum 0.21 eV under the start, with the defect 2.9 Å away and 3 of the atoms moved by over 0.5 Å."]}], "note_on_the_runs": "A run of rough relaxations has up to four, with the time of all and the steps of the longest.", "run_times": ["rough r²SCAN relaxations of a search, in our DFT code, 10 runs (168 atoms): 288 to 1,231 s each on 4 vCPUs (AMD EPYC, AMD EPYC 9755, Intel Xeon).", "rough r²SCAN bands, with their saddles and descents, in our DFT code, 24 runs (168 atoms): 437 to 9,622 s each on 4 vCPUs (AMD EPYC, AMD EPYC 9755, Intel Xeon).", "r²SCAN saddle search and single point, in our DFT code (168 atoms): 330 s on 8 vCPUs (AMD EPYC 9755).", "single points in HSE06, DD-PBE0, HISS, with the search for lower states, in our DFT code, 2 runs (168 atoms): 42 to 44 s each on one H100.", "HSE06 saddle search and single point, in our DFT code (168 atoms): 46 s on one H100.", "r²SCAN relaxation and single point, in our DFT code (168 atoms): 232 s on 8 vCPUs (AMD EPYC 9755).", "HSE06 relaxation and single point, in our DFT code (168 atoms): 22 s on one H100.", "the whole cell's rough r²SCAN force constants, by finite differences, in our DFT code, 2 runs (168 atoms): 193 to 196 s each on one H100.", "single point with r²SCAN, then the RPA, in our DFT code, 2 runs (168 atoms): 88 to 89 s each on one H100."]}